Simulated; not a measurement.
{"material": "Fm-3m HfB₁₂(111) on P6₃mc BeO(10-10)", "family": "metals on semiconductors and insulators", "design": {"substrate": "BeO", "film": "HfB12", "fit": 1}, "method": "One abrupt interface between two stoichiometric slabs in vacuum, at 0 K, with the film strained to the substrate. Indices are on the axes of each space group's standard setting. Each crystal was relaxed beforehand in r²SCAN+rVV10 in VASP. The learned potential PET-MAD ranked its faces and endings, and with D3 chose the arrangement, and but for magnetic metals and some other magnets set the film's thinning and inner displacements and each slab's far face, which DFT holds as they are. r²SCAN+rVV10 in our DFT code (PAW, 480 eV, dipole correction) relaxed up to 6 Å on each side of the interface, and the same atoms of each slab alone, for up to three pairs of endings. The values are those of the pair with the highest work of separation less the cost of its two cuts, which is the potential's less what the bare slabs gain in DFT. Band edges are those of the unstrained bulk crystals in HSE06, plus any spin–orbit shift from r²SCAN in VASP, lined up by the atoms' potentials in each slab's middle, and followed to the interface along any field there.", "check_against_measurements": {"summary": "The barriers were compared with published measurements on 249 pairs, whatever face was measured and with a pair's two barriers related by its measured gap, and were 0.45 eV off for electrons and 0.53 for holes (root mean square), with the largest misses on wide gaps. Their differences between two substrates under one metal beat predicting none, though for electrons only narrowly without the gaps of over 5 eV, but those between two metals on one substrate didn't: they were 0.44 eV off against 0.38, though 70% of those measured at 0.2 eV or more had the right sign. The works were compared with those of 62 pairs, mostly from liquid drops on ceramics or glass and then raised by 28% (the median by which the solid metals' calculated surface energies exceed their liquids' measured surface tensions), and were 0.76 J/m² too high on average, most of all on nitrides, SiC and diamond, and their differences were worse than predicting none (1.04 against 0.54 J/m²). The dipole is unchecked. Where two metals' barriers were calculated to differ by 0.65 eV or more, the measured difference was typically a third of that, so a ranking of metals is the calculation's, and may not hold in real contacts. The 25 electron barriers that were calculated at 0.6 eV or less, with 1.5 eV or more for holes, were 0.5 eV too low on average. About a fifth of the library was added after this comparison: most of its magnets, ordered alloys and semimetals, every crystal of over 24 atoms, and those with Pr, Nd or a noble gas. Eleven electron barriers with those metals, seven of them Cr's, were then 0.77 eV off, or 0.43 without Cr on BN, which was 2.2 eV too low. Three more were stopped unfinished.", "properties": {"electron barrier": {"bar": "missed, with an error in a change of substrate of 0.63 eV, against a bar of 0.40 and 1.31 for predicting no change", "least_change_taken_as_resolved": "0.65 eV"}, "hole barrier": {"bar": "missed, with an error in a change of substrate of 0.80 eV, against a bar of 0.40 and 1.71 for predicting no change", "least_change_taken_as_resolved": "0.8 eV"}}, "failed": {"a barrier's change between two metals on one substrate": "an error of 0.44 eV, against a bar of 0.40 and 0.38 for predicting no change", "work of separation": "an error in a change of 1.04 J/m², against a bar of 0.45 and 0.54 for predicting no change"}}, "known_limit": "Against measurements of liquid metals on crystals with a gap, this method's works of separation did worse than predicting no change. They are those of ideal, clean faces, and can be many times the measured ones, above all on diamond, SiC and nitrides.", "warnings": ["Nothing tests how far the two crystals would react in time, or whether this interface could be grown. Other faces, endings or oxygen contents can give very different values."], "substrate": {"formula": "BeO", "space_group": "P6_3mc", "lattice_lengths_A": [2.689, 2.689, 4.366], "face": "(10-10)", "cells_in_the_ending": 1, "outer_planes_before_relaxing": "BeO, BeO at 0.8 Å, BeO at 2.3 Å", "on_the_relaxed_bare_face": "each element's outermost atom lies at a depth of 0.0 Å for O and 0.2 Å for Be", "hse06_gap_eV": 9.59, "r2scan_rvv10_gap_without_spin_orbit_coupling_eV": 8.51, "spin_orbit_coupling_included": false, "bare_ionisation_energy_eV": 8.48, "bare_electron_affinity_eV": -1.11}, "film": {"formula": "HfB12", "space_group": "Fm-3m", "lattice_lengths_A": [7.364, 7.364, 7.364], "face": "(111)", "cells_in_the_ending": 1, "outer_planes_before_relaxing": "B₆, B₃ at 1.4 Å, Hf at 2.1 Å, B₃ at 2.8 Å", "on_the_relaxed_bare_face": "each element's outermost atom lies at a depth of 0.0 Å for B and 2.3 Å for Hf", "note": "The lattice lengths are the unstrained crystal's, and the bare levels the strained film's.", "bare_work_function_eV": 6.18}, "fit": "1 cell of HfB₁₂(111) on 2 of BeO(10-10), with [1-10] along [1-21-3], in 23.5 Å² and 95 atoms; the film is strained by +3.3% and −3.2% in the plane and +0.2% along its normal", "values": {"electron_barrier_eV": 4.72, "hole_barrier_eV": 4.88, "work_of_separation_J_per_m2": 1.59, "shortest_distance_across_A": 1.6, "interface_dipole_eV": 2.58}, "standard_errors": {}, "definitions": {"electron_barrier_eV": "The substrate's conduction edge less the Fermi level.", "hole_barrier_eV": "The Fermi level less the substrate's valence edge.", "work_of_separation_J_per_m2": "The energy to part the interface into two relaxed slabs, with the film still strained.", "shortest_distance_across_A": "The shortest distance between an atom of the substrate and one of the film.", "interface_dipole_eV": "How far joining raises the film's levels against the substrate's, from where a common vacuum level puts them."}, "search": ["the learned potential PET-MAD, with D3's dispersion, relaxed 32 placings of 2 pairs of endings, and has a work of separation of 1.87 J/m² for this one", "BeO ends, before relaxing and in one cell of its face, in BeO, BeO at 0.8 Å, BeO at 2.3 Å", "HfB₁₂ ends, before relaxing and in one cell of its face, in B₆, B₃ at 1.4 Å, Hf at 2.1 Å, B₃ at 2.8 Å"], "other_endings": ["in the same DFT with HfB₁₂ ending in B₃, Hf at 0.7 Å, B₃ at 1.4 Å, B₆ at 2.8 Å, which ranks 0.14 J/m² behind: electron barrier 4.45 eV, hole barrier 5.14 eV, dipole +1.97 eV and work of separation 1.52 J/m², with a bare work function of 5.31 eV for HfB₁₂ and B–O nearest across (its joined cell's furthest atom, of Hf, moved 0.35 Å)"], "bonding": "shortest distance across 1.60 Å (B–O, the film's atom first); contacts within 1.17 times their covalent radii and 0.7 Å of both atoms' shortest: B–O 8.5 per nm² at 1.60 Å", "structure": {"cell_A": [[2.689, 4.366, 0.0], [-2.689, 4.366, 0.0], [0.0, 0.0, 40.96]], "symbols": "Be O Be O Be O Be O Be O Be O Be O Be O Be O Be O Be O Be O Be O Be O Be O Be O Be O Be O Be O Be O Be O Be O Be O Be O Be O Be O Be O Be O B B B Hf B B B B B B B B B B B B Hf B B B B B B B B B B B B Hf B B B B B B B B B", "substrate_atoms": 56, "positions_from_the_learned_potential_A": [[-0.0, 8.59, 6.86], [-0.0, 7.11, 6.64], [1.34, 2.2, 7.27], [-1.35, 4.9, 7.34], [1.34, 4.35, 8.96], [1.34, 2.72, 8.93], [-0.0, 6.56, 9.68], [-0.0, 4.9, 9.69], [-0.0, 8.73, 11.25], [-0.0, 7.08, 11.25], [-1.34, 6.55, 12.02], [-1.34, 4.9, 12.02], [1.34, 4.37, 13.57], [1.34, 2.72, 13.57], [-0.0, 6.55, 14.35], [-0.0, 4.9, 14.35], [-0.0, 8.73, 15.9], [-0.0, 7.08, 15.9], [-1.34, 6.55, 16.68], [-1.34, 4.9, 16.68], [1.34, 4.36, 18.2], [1.35, 2.72, 18.24], [0.0, 2.18, 18.99], [0.0, 0.54, 18.97], [0.0, 8.71, 20.46], [0.0, 7.1, 20.57], [1.35, 2.21, 21.34], [-1.37, 4.92, 21.26], [-0.0, 4.23, 6.86], [-0.0, 2.74, 6.64], [-1.35, 2.2, 7.27], [1.34, 4.9, 7.34], [-1.34, 4.35, 8.96], [-1.35, 2.72, 8.93], [-0.0, 2.19, 9.68], [-0.0, 0.54, 9.69], [-0.0, 4.37, 11.25], [-0.0, 2.72, 11.25], [1.34, 6.55, 12.02], [1.34, 4.9, 12.02], [-1.34, 4.37, 13.57], [-1.34, 2.72, 13.57], [-0.0, 2.18, 14.35], [-0.0, 0.53, 14.35], [-0.0, 4.37, 15.9], [-0.0, 2.72, 15.9], [1.34, 6.55, 16.68], [1.34, 4.9, 16.68], [-1.34, 4.36, 18.2], [-1.34, 2.72, 18.25], [0.0, 6.54, 18.99], [-0.0, 4.9, 19.01], [0.0, 4.35, 20.55], [-0.0, 2.73, 20.59], [-1.35, 2.21, 21.34], [1.37, 4.92, 21.26], [-0.01, 4.98, 34.31], [-0.8, 3.59, 34.32], [0.8, 3.6, 34.32], [0.01, 1.28, 33.42], [-0.01, 6.04, 33.07], [-1.8, 3.15, 33.06], [1.81, 3.16, 33.07], [1.79, 4.17, 31.6], [0.91, 5.57, 31.61], [0.86, 2.69, 31.59], [-0.86, 2.69, 31.59], [-0.91, 5.57, 31.6], [-1.79, 4.17, 31.59], [-0.01, 8.07, 30.15], [-0.9, 6.57, 30.15], [0.91, 6.57, 30.16], [-0.0, 4.18, 29.48], [-0.01, 0.26, 28.79], [0.91, 1.76, 28.79], [-0.91, 1.76, 28.79], [-0.9, 2.75, 27.35], [-1.79, 4.15, 27.35], [0.86, 5.63, 27.35], [-0.85, 5.63, 27.35], [1.79, 4.14, 27.35], [0.9, 2.75, 27.34], [-0.0, 2.3, 25.93], [1.8, 5.14, 25.86], [-1.8, 5.15, 25.86], [0.0, 7.11, 25.45], [-0.0, 3.32, 24.65], [0.99, 4.69, 24.38], [-0.99, 4.69, 24.38], [-0.83, 6.1, 23.35], [1.0, 3.14, 23.33], [-1.81, 4.63, 22.73], [1.8, 4.62, 22.73], [-1.0, 3.14, 23.33], [0.82, 6.1, 23.34]], "relaxed_positions_A": [[-0.0, 8.59, 6.86], [-0.0, 7.11, 6.64], [1.34, 2.2, 7.27], [-1.35, 4.9, 7.34], [1.34, 4.35, 8.96], [1.34, 2.72, 8.93], [-0.0, 6.56, 9.68], [0.0, 4.9, 9.69], [0.0, 8.73, 11.25], [0.0, 7.08, 11.25], [-1.34, 6.55, 12.02], [-1.34, 4.9, 12.02], [1.34, 4.37, 13.57], [1.34, 2.72, 13.57], [0.0, 6.55, 14.35], [0.0, 4.9, 14.35], [0.0, 8.73, 15.9], [0.0, 7.08, 15.9], [-1.34, 6.55, 16.68], [-1.34, 4.9, 16.68], [1.34, 4.37, 18.22], [1.34, 2.72, 18.24], [-0.0, 2.19, 19.01], [0.0, 0.54, 18.98], [0.0, 8.73, 20.49], [0.0, 7.1, 20.56], [1.36, 2.21, 21.37], [-1.37, 4.92, 21.26], [-0.0, 4.23, 6.86], [-0.0, 2.74, 6.64], [-1.35, 2.2, 7.27], [1.34, 4.9, 7.34], [-1.34, 4.35, 8.96], [-1.35, 2.72, 8.93], [-0.0, 2.19, 9.68], [0.0, 0.54, 9.69], [0.0, 4.37, 11.25], [0.0, 2.72, 11.25], [1.34, 6.55, 12.02], [1.34, 4.9, 12.02], [-1.34, 4.37, 13.57], [-1.34, 2.72, 13.57], [0.0, 2.18, 14.35], [0.0, 0.53, 14.35], [0.0, 4.37, 15.9], [0.0, 2.72, 15.9], [1.34, 6.55, 16.68], [1.34, 4.9, 16.68], [-1.34, 4.37, 18.22], [-1.34, 2.72, 18.24], [-0.0, 6.54, 19.01], [-0.0, 4.9, 19.02], [-0.0, 4.35, 20.59], [-0.0, 2.73, 20.58], [-1.36, 2.21, 21.37], [1.37, 4.92, 21.26], [-0.01, 4.95, 34.36], [-0.8, 3.56, 34.36], [0.8, 3.57, 34.36], [0.01, 1.25, 33.46], [-0.0, 6.01, 33.12], [-1.8, 3.13, 33.11], [1.81, 3.14, 33.11], [1.8, 4.15, 31.64], [0.91, 5.55, 31.65], [0.86, 2.67, 31.64], [-0.85, 2.67, 31.64], [-0.9, 5.54, 31.65], [-1.79, 4.14, 31.64], [-0.0, 8.04, 30.19], [-0.9, 6.54, 30.2], [0.91, 6.55, 30.2], [0.0, 4.15, 29.52], [-0.0, 0.24, 28.83], [0.91, 1.73, 28.83], [-0.91, 1.74, 28.84], [-0.9, 2.73, 27.39], [-1.79, 4.12, 27.4], [0.86, 5.6, 27.39], [-0.85, 5.61, 27.39], [1.79, 4.12, 27.39], [0.9, 2.72, 27.38], [-0.0, 2.27, 25.98], [1.8, 5.12, 25.9], [-1.79, 5.13, 25.91], [0.0, 7.1, 25.45], [-0.0, 3.27, 24.68], [0.98, 4.67, 24.42], [-0.97, 4.67, 24.42], [-0.82, 6.09, 23.37], [0.98, 3.11, 23.33], [-1.79, 4.61, 22.77], [1.79, 4.61, 22.77], [-0.98, 3.11, 23.33], [0.82, 6.09, 23.37]], "largest_force_eV_per_A": 0.057}, "run_times": ["structure search with the learned potential PET-MAD and D3 (95 atoms): 250 s on 16 vCPUs (AMD EPYC).", "r²SCAN+rVV10 potentials and edges of a bulk crystal in our DFT code (4 atoms): 3 s on 16 vCPUs (AMD EPYC).", "HSE06 band edges of a bulk crystal in our DFT code (4 atoms): 4 s on 16 vCPUs (AMD EPYC).", "r²SCAN+rVV10 relaxation of a slab in our DFT code, 5 runs (39 to 95 atoms): 53 to 244 s each on 16 vCPUs (AMD EPYC).", "r²SCAN+rVV10 single point of a slab in our DFT code, 5 runs (39 to 95 atoms): 25 to 138 s each on 16 vCPUs (AMD EPYC, Intel Xeon)."]}